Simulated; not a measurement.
{"formula": "AlTa3S6", "space_group": "P6_3/mcm", "property": "orbital make-up of the electronic states", "method": {"name": "r²SCAN, with Löwdin's projections of the states", "program": "our DFT code", "known_error": "In our tests on 61 crystals, our DFT code and VASP agreed within 0.05 eV on a centre and 1 point on a share nine times in ten, but another choice of orbitals often changes a share by 10 to 60% of itself, and typically moves a centre by 0.1 eV, or by 0.3 for an early metal's d and 0.7 for a metal's p."}, "notes": ["Our DFT code projects the states on free atoms' orbitals, made orthogonal by Löwdin's method, and our own script averages over energy, so counts and shares are approximate.", "A shell's centre is the mean energy of the middle 80% of its filled states, over all its element's atoms, and its marks are the means around their 10% and 90% points. Its count includes its share of the bonds, so a formally empty shell has one too.", "Energies are from the Fermi level, and states are counted down to −17 eV. A shell may have gaps between its marks, so its centre is a mean and needn't be a level. Weight in a distant band can pull a mark far out, and the centre too.", "Densities of states are of both spins, and are converged to about 5%, except beside narrow peaks and in dips. Those at the Fermi level are averaged over about 0.1 eV, so beside a steep edge they take in its tail.", "The rest of the states lies in shells that aren't named, such as most elements' outer s, or in no orbital, as between the atoms. Most metals' empty p shells aren't projected on, so their neighbours' counts and shares take in part of that weight.", "These states are calculated without spin–orbit coupling, which would split Ta 5d."], "caution": "The crystal's structure or ground state is in some doubt; see the notes after the results.", "structure": {"cell": {"a": 5.746, "c": 12.162}, "sites": [["Al", "2b", 0, 0, 0], ["Ta", "2a", 0, 0, 0.25], ["Ta", "4c", "1/3", "2/3", 0.25], ["S", "12k", 0.3347, 0, 0.1197]], "relaxed_in": "r²SCAN", "starting_structure": "a guess, made by putting other elements into another crystal's structure, and relaxing or resizing it with learned potentials"}, "values": {"filled_shells": {"Al 3p": {"electrons_per_atom": 1.7, "centre_eV": null, "lower_mark_eV": null, "upper_mark_eV": -4.2}, "Ta 5d": {"electrons_per_atom": 4.0, "centre_eV": -3.99, "lower_mark_eV": null, "upper_mark_eV": -1.1}, "S 3p": {"electrons_per_atom": 4.5, "centre_eV": -5.06, "lower_mark_eV": -7.5, "upper_mark_eV": -3.1}}, "states_at_the_fermi_level_per_eV_per_atom": 0.03, "mean_states_per_eV_per_atom_in_ranges_from_the_fermi_level": {"−1.5 to 0 eV": 0.23, "−0.3 to 0 eV": 0.02, "0 to 0.3 eV": 0.095, "0 to 1.5 eV": 0.2}, "shares_at_the_fermi_level_percent": {"Ta 5d": 58, "S 3p": 11, "the rest": 30}, "states_at_the_fermi_level_per_eV_per_atom_of_its_element": {"Al 3p": 0.001, "Ta 5d": 0.057, "S 3p": 0.006}}, "ground_state": {"method": "r²SCAN", "program": "our DFT code", "energy_above_hull_meV_per_atom": 0, "magnetic_order": "none"}, "notes_on_the_results": {"notes": ["Part of Al 3p lies far down, among the s bands, which pull its lower mark down to −15.3 eV, and can pull its centre too, which comes out at −9.67 eV, so neither is given as a value.", "Part of Ta 5d lies far down, among the s bands, which pull its lower mark down to −10.5 eV, so that isn't given as a value.", "Within 1.5 eV of the Fermi level the density of states, per eV and atom and averaged over about 0.1 eV, is highest (0.73) at the upper end of that range. Within 1.5 eV of the Fermi level it is lowest (0.018) at −0.10 eV.", "The remaining notes are on the crystal's structure and ground state.", "The ground state's bands, in r²SCAN, touch or overlap only slightly, and that functional can close a real gap."]}, "run_times": {"this_property": ["Our DFT code, r²SCAN single point with density of states (20 atoms, 147 k-points, 1,014-point k-mesh for the density of states): 20 s on 16 vCPUs (AMD EPYC)."]}}